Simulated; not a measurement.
{"reaction": "VCl4 + SiH2 → V(SiH2Cl)Cl3", "what": "Insertion in the gas: SiH2 inserts into the V–Cl bond.", "about": "One reaction of two uncharged molecules in the gas. The first is a precursor for atomic layer or chemical vapour deposition, a fragment of one or the product of its earlier exchanges, and the other a co-reactant, etchant, by-product or radical that it may meet. Such reactions run where doses overlap, and are only analogues of those on a surface. The reaction was listed by rule, so the same pair may react faster in another way, and its molecules may never have been made. Each is taken as a monomer, though some, such as BH3 and many of Al's, dimerise. Formulas show which atoms are joined, and no multiple bonds.", "method": {"program": "PySCF 2.15.1, in Gaussian basis sets with density fitting. Elements beyond Kr have scalar-relativistic core potentials, and lighter ones no relativity.", "search": "The learned potential OrbMol-v2 searched each molecule's shapes, conformers and spins. It sought the path from random guesses with the bonds half made, and by drawing the free molecules together, and followed each saddle down on both sides. Isomers of one complex are taken to interconvert freely.", "structures": "The lowest few forms of each molecule and the lowest path's saddles were relaxed in ωB97X-D3(BJ), in def2-TZVP with def2-SVP on C and H. So were that path's intermediates, and the reactants' complex and the deepest one where the potential binds them by over 34 kJ/mol, in one whole spin. That functional also gave the harmonic vibrations (by finite differences), the dipoles, the Mayer bond orders and the Hirshfeld charges, whose free atoms are spherical, spin-restricted Hartree–Fock ones.", "energies": "Single points on those structures in def2-TZVPD, with no counterpoise correction. ωB97M-V is the main method, and each molecule has the spin that is lowest in it. Open shells are unrestricted, and so is a singlet saddle, pair's complex or molecule with a partly filled d shell, where ωB97X-D3(BJ) finds that lower. Those states were tested for stability only in that functional, from which the others start. The d⁰ molecules of Cr, Ru and Os were tested too, unless a doubt says otherwise, but are taken as open shells only where all four functionals prefer that by 8 kJ/mol or more, since exact exchange favours it. Other singlet molecules are restricted and untested. r²SCAN has no exact exchange, and usually puts barriers too low. Spin–orbit coupling is left out, but for the levels of free O, OH and halogen atoms, which are from separate first-order PBE0 runs in our DFT code.", "CCSD(T)": "On restricted Hartree–Fock orbitals with a frozen core, in def2-TZVPP, plus MP2's change on going to def2-QZVPP. It isn't extrapolated to a complete basis. Transition metals' outer s and p shells, and the d shells of Ga to Br and In to I, are correlated in these valence bases with no counterpoise correction, which overbinds their saddles and complexes (by up to 26 kJ/mol, or 39%, in a few tests in MP2).", "thermal_terms": "Ideal gases at 1 bar, of rigid rotors with unscaled harmonic vibrations, each in one conformer. The entropy of modes under about 100 cm⁻¹ is damped by Grimme's formula. All the methods share these terms.", "rates": "Transition-state theory from the free reactants over each saddle, with Eckart's tunnelling. That is in series with their meeting, as hard spheres 5 Å across, and with the products' parting, by detailed balance with such a meeting (or for a single product, with its falling apart at kT/h). They're forward rates, in the limit of high pressure, with any complex in a steady state. An error of 10 kJ/mol changes one eightfold at 300 °C. The shared entropies' error can be tenfold too, and isn't in the spread."}, "known_errors": ["Against measurements on small molecules, ωB97M-V missed three of our five marks. Its reaction enthalpies are off by 7 kJ/mol on average (8%) in 27 cases with no transition metal, which passed, and by 20 (24%) in 14 with one, which missed. Its 16 rates of abstraction are off threefold on average, which passed. Its 12 other rates are off twentyfold, and their changes between like cases by 106%, which missed. The worst are its only two of transition metals: Ti(NMe2)4 with NH3 is ten million times too slow, for no known reason, and Fe(CO)4 with H2, which changes spin, 20,000 times too fast. Its 20 activation energies are off by 7 kJ/mol (42%), which missed. In that order CCSD(T), which lacks that Ti case, is off by 6%, 16%, elevenfold, eightfold and 21%. Four more cases have no calculated rate. Nearly all the rates are of silanes and germanes, and none is of Mo, W, Ru, Rh or Ir, nor of an exchange between centres, a silylation, an addition to an oxo or a transfer of O.", "In 47 random cases with a rate, most of them small, a separate search from other random starts gave one over ten times higher in 1 (2%), by 300,000 times, and over ten times lower in 2.", "DFT refines only the potential's lowest saddle for a stage, unless that fails. "], "molecules": {"VCl4": {"spin": "doublet", "reacting_bonds": ["V–Cl 2.12 Å, order 1.20"], "charges_e": ["V +0.34"], "dipole_D": 0.0, "symmetry_number": 12}, "SiH2": {"spin": "singlet", "dipole_D": 0.27, "symmetry_number": 2}, "V(SiH2Cl)Cl3": {"spin": "doublet", "reacting_bonds": ["V–Si 2.42 Å, order 0.91", "Si–Cl 2.05 Å, order 1.14"], "charges_e": ["V +0.27", "Si +0.24"], "dipole_D": 0.35, "symmetry_number": 1}}, "the_parted_bond_in_the_product": "V–Cl 3.64 Å, order 0.04", "reaction_enthalpy_at_298_K_kJ_mol": {"ωB97M-V": -219.9, "PW6B95-D3(BJ)": -218.6, "PBE0-D3(BJ)": -226.5, "r²SCAN-D4": -213.7, "CCSD(T)": -210.8, "range": "15.7 kJ/mol, 7% of their mean size", "signs": "agree"}, "of_which_zero_point_kJ_mol": 15.2, "reaction_entropy_at_298_K_J_mol_K": -130.2, "ωB97M-V_reaction_free_energy_at_1_bar_kJ_mol": {"100 °C": -170.4, "200 °C": -156.0, "300 °C": -141.5, "400 °C": -127.1}, "paths": [{"whole_spin": "doublet", "tries": 64, "path": "The lowest found. A lower one may exist.", "stages": [{"no_saddle_in_DFT": "On the potential the free reactants can fall together into the product with no barrier. ωB97X-D3(BJ) single points at 18 places on that approach, from +2 to -261 kJ/mol over those molecules in their lowest spins, rise by 5 kJ/mol, so there may be a barrier of up to about that, but a search from their top found no saddle of this reaction."}]}], "rates": {"no_saddle": "The methods enter only by the reaction's free energy, so their agreement says nothing of the rate's error.", "°C": [100, 200, 300, 400], "log10_rate_constant_cm3_per_molecule_and_s": {"hard spheres": [-9.4, -9.3, -9.3, -9.2]}, "ωB97M-V_log10_chance_per_collision": [0.0, 0.0, 0.0, 0.0], "ωB97M-V_limited_at_300_°C_by": "the reactants' meeting, so this is only a ceiling, and the need to line up can make the real rate far lower"}, "doubts": ["A single product has to lose its energy in collisions, so at a reactor's low pressure the rate can be far lower, or the product may fall apart in another way.", "Some of these results are doubtful; see the notes after them."], "notes_on_the_results": {"doubts": ["A stage of the doublet path has no saddle in DFT, and its rate takes that stage to be no bottleneck."]}, "run_times": ["search over shapes, conformers and spins, with the learned potential OrbMol-v2, 3 runs (3 to 8 atoms): 13 to 31 s each on 4 vCPUs (AMD EPYC, Intel Xeon).", "ωB97X-D3(BJ) relaxations and vibrations, and single points in four functionals, in PySCF, 2 runs (5 to 8 atoms): 1,473 to 3,083 s each on 16 vCPUs (AMD EPYC).", "ωB97X-D3(BJ) relaxations and vibrations, and single points in four functionals, in PySCF (3 atoms): 13 s on 4 vCPUs (AMD EPYC).", "search for a reaction's path, with the learned potential OrbMol-v2 (8 atoms): 165 s on 16 vCPUs (AMD EPYC).", "ωB97X-D3(BJ) single points along a path, and a saddle search from its top, in PySCF (8 atoms): 2,843 s on 8 vCPUs (AMD EPYC).", "CCSD(T) in a triple-zeta basis, and MP2 in that and a quadruple-zeta one, in PySCF, 2 runs (5 to 8 atoms): 1,259 to 7,487 s each on 16 vCPUs (AMD EPYC, Intel Xeon).", "CCSD(T) in a triple-zeta basis, and MP2 in that and a quadruple-zeta one, in PySCF (3 atoms): 7 s on 4 vCPUs (AMD EPYC)."]}